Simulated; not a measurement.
{"fragment": "RuO4", "formula": "RuO4", "covered_by": "O*, about 16.7 a nm²", "face": "RuAl(100)", "about": "Part of a network of reactions for the thermal atomic layer deposition of RuAl on itself. The slab was cut from the crystal at rev-vdW-DF2's lattice (a = 2.993 Å), and is 8.8 Å thick, with its lowest 57% of atoms held and Al outermost. In rev-vdW-DF2 it had the lowest surface energy of 8 endings of 5 low-index faces that aren't polar, each in its smallest cell, at chemical potentials midway between those of the film's equilibria with its two neighbouring solids. In rev-vdW-DF2's tests of this slab with Cl, CO and an adatom, a finer k-mesh than the energies' moved an energy of adsorption by up to 0.02 eV (0.9%), a wider cell (where the site was the same) by 0.02 eV (0.9%), and more held layers by 0.02 eV (1.2%), where the percentages are of those energies' mean size.", "method": "Plane-wave PAW DFT. rev-vdW-DF2 made the structures and vibrations, from starts that learned potentials proposed, and r²SCAN+rVV10, optB88-vdW and RPBE are single points on those structures. optB88-vdW is close kin to rev-vdW-DF2, so their agreement shows little. RPBE has no dispersion, so it binds large fragments too weakly, to the slab and to each other. A star marks what is adsorbed. Energies are electronic, with no zero-point energy unless they say so. PET-MAD ran with D3 dispersion.", "no_result": "In DFT no start left it on the surface with the layer and the slab whole, and with no bond to a spectator that would count here as another species. That doesn't show that it can't bind.", "run_times": ["a search for a fragment's layers with the learned potential PET-MAD (109 atoms): 3,048 s on 16 vCPUs (AMD EPYC).", "anneals by molecular dynamics, and relaxations with a learned potential, and not DFT (102 atoms): 70 s on one shared H100.", "relaxations with a learned potential, and not DFT, 2 runs (102 to 107 atoms): 1 to 4 s each on one shared H100.", "rev-vdW-DF2 relaxation of a slab, 3 runs (102 to 107 atoms): 47 to 442 s each on 16 vCPUs (AMD EPYC).", "rev-vdW-DF2 single point on a slab, with a search for lower electronic states, 3 runs (102 atoms): 36 to 845 s each on 16 vCPUs (AMD EPYC, Intel Xeon).", "a search for a fragment's poses with the learned potential PET-MAD (89 atoms): 715 s on 16 vCPUs (AMD EPYC).", "a search for a fragment's poses among spectators with the learned potential PET-MAD (107 atoms): 628 s on 16 vCPUs (AMD EPYC).", "r²SCAN+rVV10 single point on a slab, with a search for lower electronic states (102 atoms): 321 s on 16 vCPUs (Intel Xeon).", "optB88-vdW single point on a slab, with a search for lower electronic states (102 atoms): 43 s on 16 vCPUs (AMD EPYC).", "RPBE single point on a slab, with a search for lower electronic states (102 atoms): 57 s on 16 vCPUs (AMD EPYC)."]}